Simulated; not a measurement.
{"formula": "Y10Ge3Se7", "space_group": "C2/m", "property": "plasma frequency and Fermi velocity", "method": {"name": "r²SCAN", "program": "The DFT code and BoltzTraP2 26.3.1", "known_error": "In our tests on 28 metals, its plasma frequencies missed the measured ones by 13% in the median and were mostly too high, most of all in the magnets Fe and FeSn, at 1.7 and 2.6 times the measured."}, "notes": ["BoltzTraP2 interpolated the bands from 1060 irreducible k-points. The sums over the Fermi surface are at 300 K, without spin–orbit coupling. The plasma frequency is Drude's, unscreened. All electrons are taken to have one mean free path λ, which isn't calculated. Correlations that make electrons heavier are left out."], "values": {"plasma_frequency_eV": 3.91, "rms_fermi_velocity_1e5_m_per_s": 6.91, "resistivity_times_mean_free_path_1e-16_ohm_m2": 23.0, "lowest_plasma_frequency_eV": 3.8, "highest_plasma_frequency_eV": 4.07, "resistivity_times_mean_free_path_along_best_axis_1e-16_ohm_m2": 21.3, "resistivity_times_mean_free_path_along_worst_axis_1e-16_ohm_m2": 25.1}, "structure": {"cell": {"a": 7.116, "b": 20.509, "c": 7.133, "beta": 109.64}, "sites": [["Y", "4i", 0.2433, 0, 0.7595], ["Y", "8j", 0.2498, 0.2027, 0.737], ["Y", "8j", 0.2504, 0.0997, 0.2496], ["Ge", "2a", 0, 0, 0], ["Ge", "4h", 0, 0.302, 0.5], ["Se", "2d", 0, 0.5, 0.5], ["Se", "4g", 0, 0.2002, 0], ["Se", "4g", 0, 0.399, 0], ["Se", "4h", 0, 0.0989, 0.5]], "relaxed_in": "r²SCAN", "starting_structure": "a guess, made by putting other elements into another crystal's structure, and relaxing or resizing it with learned potentials"}, "ground_state": {"method": "r²SCAN", "program": "dft", "energy_above_hull_meV_per_atom": 0, "magnetic_order": "none"}, "notes_on_the_results": {"notes": ["The plasma frequency is 4.07 eV at 15° from [101], 3.85 at 14° from [10−1] and 3.80 along b, with a root mean square of 3.91. On their own k-mesh, these sums have 0.30 states per eV and atom at the Fermi level.", "The resistivity times λ is 21.3 × 10⁻¹⁶ Ω m² at 20° from the normal to the bc plane, 22.9 at 20° from c and 25.1 along b, with a harmonic mean of 23.0."]}, "run_times": {"this_property": ["r²SCAN single point with band energies, 7 runs (20 atoms, 96 k-points): from 15 s (bands at 64 k-points) to 99 s (bands at 320 k-points) on 16 vCPUs, summing to 6.1 min.", "BoltzTraP2, band interpolation and Boltzmann transport, 4 runs (20 atoms, 7 bands): from 3 s (153 irreducible k-points) to 6 s (1,060 irreducible k-points) on 4 vCPUs (AMD EPYC), summing to 16 s.", "Together these used 99 vCPU-minutes."]}}